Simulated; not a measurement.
{"material": "Ibam Ti₆Ge₅(010) on Pm-3m SrMnO₃(110)", "family": "metals on semiconductors and insulators", "design": {"substrate": "SrMnO3", "film": "Ti6Ge5", "fit": 1}, "method": "One abrupt interface between two stoichiometric slabs in vacuum, at 0 K, with the film strained to the substrate. Indices are on the axes of each space group's standard setting. Each crystal was relaxed beforehand in r²SCAN+rVV10 in VASP. The learned potential PET-MAD ranked its faces and endings, and with D3 chose the arrangement, and but for magnetic metals and some other magnets set the film's thinning and inner displacements and each slab's far face, which DFT holds as they are. r²SCAN+rVV10 in our DFT code (PAW, 480 eV, dipole correction) relaxed up to 6 Å on each side of the interface, and the same atoms of each slab alone, for up to three pairs of endings. The values are those of the pair with the highest work of separation less the cost of its two cuts, which is the potential's less what the bare slabs gain in DFT. That pair's bare substrate is then looked up in a table, made once beforehand, of the slabs that this library's calculations relaxed for the same cut of that face. The lowest in the same cell and on the same k-mesh is taken, unless one on another mesh, or in a smaller cell that tiles this one, is clearly lower. Any with more paired anions is passed over. The table's slab is run as it stands, in this cell and on this k-mesh, and here it's 0.60 J/m² lower than the search's own. So the work of separation, the substrate's bare levels and the dipole are that slab's. The bare film is the search's own, and may not be its lowest. The field that carries the joined cell's band edges to the interface is still fitted with the search's own slab. Band edges are those of the unstrained bulk crystals in HSE06, plus any spin–orbit shift, lined up by the atoms' potentials in each slab's middle, and followed to the interface along any field there.", "check_against_measurements": {"summary": "The barriers were compared with published measurements on 249 pairs, whatever face was measured and with a pair's two barriers related by its measured gap, and were 0.45 eV off for electrons and 0.53 for holes (root mean square), with the largest misses on wide gaps. Their differences between two substrates under one metal beat predicting none, though for electrons only narrowly without the gaps of over 5 eV, but those between two metals on one substrate didn't: they were 0.44 eV off against 0.38, though 70% of those measured at 0.2 eV or more had the right sign. The works were compared with those of 62 pairs, mostly from liquid drops on ceramics or glass and then raised by 28% (the median by which the solid metals' calculated surface energies exceed their liquids' measured surface tensions), and were 0.76 J/m² too high on average, most of all on nitrides, SiC and diamond, and their differences were worse than predicting none (1.04 against 0.54 J/m²). The dipole is unchecked. Where two metals' barriers were calculated to differ by 0.65 eV or more, the measured difference was typically a third of that, so a ranking of metals is the calculation's, and may not hold in real contacts. The 25 electron barriers that were calculated at 0.6 eV or less, with 1.5 eV or more for holes, were 0.5 eV too low on average. About a fifth of the library was added after this comparison: most of its magnets, ordered alloys and semimetals, every crystal of over 24 atoms, and those with Pr, Nd or a noble gas. Eleven electron barriers with those metals, seven of them Cr's, were then 0.77 eV off, or 0.43 without Cr on BN, which was 2.2 eV too low. Three more were stopped unfinished.", "properties": {"electron barrier": {"bar": "missed, with an error in a change of substrate of 0.63 eV, against a bar of 0.40 and 1.31 for predicting no change", "least_change_taken_as_resolved": "0.65 eV"}, "hole barrier": {"bar": "missed, with an error in a change of substrate of 0.80 eV, against a bar of 0.40 and 1.71 for predicting no change", "least_change_taken_as_resolved": "0.8 eV"}}, "failed": {"a barrier's change between two metals on one substrate": "an error of 0.44 eV, against a bar of 0.40 and 0.38 for predicting no change", "work of separation": "an error in a change of 1.04 J/m², against a bar of 0.45 and 0.54 for predicting no change"}}, "known_limit": "Against measurements of liquid metals on crystals with a gap, this method's works of separation did worse than predicting no change. They are those of ideal, clean faces, and can be many times the measured ones, above all on diamond, SiC and nitrides. Our DFT code often warns that a k-mesh, which is shifted off Γ, lacks the crystal's symmetry. For 107 bulk crystals with that warning, the HSE06 gaps were within 0.1 eV of VASP's. Its effect on the slabs is untested.", "warnings": ["HSE06 can miss a magnet's gap by over 1 eV. It makes those of iron(III)'s and chromium(III)'s oxides too wide, and those of manganese(II)'s compounds too narrow.", "Nothing tests how far the two crystals would react in time, or whether this interface could be grown. Other faces, endings or oxygen contents can give very different values."], "caution": "Some of these results are doubtful; see the notes after them.", "substrate": {"formula": "SrMnO3", "space_group": "Pm-3m", "lattice_lengths_A": [3.789, 3.789, 3.789], "face": "(110)", "cells_in_the_ending": 1, "outer_planes_before_relaxing": "O₂, Sr₂Mn₂O₂ at 1.3 Å, O₄ at 2.7 Å (the cut goes through a plane of O₄, and leaves it partly filled, with O₂)", "on_the_relaxed_bare_face": "each element's outermost atom lies at a depth of 0.0 Å for O, 1.1 Å for Sr and 1.1 Å for Mn", "space_group_note": "The group is that without the spins. The cell was relaxed in a magnetic order of lower symmetry.", "hse06_gap_eV": 1.95, "r2scan_rvv10_gap_without_spin_orbit_coupling_eV": 0.97, "spin_orbit_coupling_included": false, "bare_ionisation_energy_eV": null, "bare_electron_affinity_eV": null}, "film": {"formula": "Ti6Ge5", "space_group": "Ibam", "lattice_lengths_A": [7.916, 16.842, 5.202], "face": "(010)", "cells_in_the_ending": 1, "outer_planes_before_relaxing": "Ti₂Ge₂, Ti₂ at 1.3 Å, Ti₂ at 2.2 Å, Ge₂ at 2.5 Å", "on_the_relaxed_bare_face": "each element's outermost atom lies at a depth of 0.0 Å for Ge and 0.1 Å for Ti", "note": "The lattice lengths are the unstrained crystal's, and the bare levels the strained film's.", "bare_work_function_eV": 3.98}, "fit": "1 cell of Ti₆Ge₅(010) on 1 of SrMnO₃(110), with [001] along [1-10], in 40.6 Å² and 134 atoms; the film is strained by +3.0% and −4.3% in the plane and +0.9% along its normal", "values": {"electron_barrier_eV": 0.05, "hole_barrier_eV": 1.9, "work_of_separation_J_per_m2": 3.98, "shortest_distance_across_A": 1.77, "interface_dipole_eV": null}, "standard_errors": {"electron_barrier_eV": 0.2, "hole_barrier_eV": 0.2, "interface_dipole_eV": null}, "definitions": {"electron_barrier_eV": "The substrate's conduction edge less the Fermi level.", "hole_barrier_eV": "The Fermi level less the substrate's valence edge.", "work_of_separation_J_per_m2": "The energy to part the interface into two relaxed slabs, with the film still strained.", "shortest_distance_across_A": "The shortest distance between an atom of the substrate and one of the film.", "interface_dipole_eV": "How far joining raises the film's levels against the substrate's, from where a common vacuum level puts them.", "standard_errors": "Rough allowances for tied endings, a field in a slab, charge in r²SCAN's bands or a semimetal's gap on the k-mesh. They aren't statistical, and leave out the method's own error."}, "search": ["the learned potential PET-MAD, with D3's dispersion, relaxed 32 placings of 2 pairs of endings, and has a work of separation of 3.18 J/m² for this one, against its own bare slabs", "SrMnO₃ ends, before relaxing and in one cell of its face, in O₂, Sr₂Mn₂O₂ at 1.3 Å, O₄ at 2.7 Å (the cut goes through a plane of O₄, and leaves it partly filled, with O₂)", "Ti₆Ge₅ ends, before relaxing and in one cell of its face, in Ti₂Ge₂, Ti₂ at 1.3 Å, Ti₂ at 2.2 Å, Ge₂ at 2.5 Å", "the potential has no spin, and was given Ge in place of Mn"], "other_endings": ["with Ti₆Ge₅ ending in Ge₂, Ti₂Ge₂ at 1.1 Å, Ti₂ at 2.4 Å, the search's own cells rank 1.54 J/m² behind in the same DFT, and that pair was taken no further"], "bonding": "shortest distance across 1.77 Å (Ti–O, the film's atom first); contacts within 1.17 times their covalent radii and 0.7 Å of both atoms' shortest: Ti–O 14.8 per nm² at 1.77–2.08 Å, Ge–Sr 4.9 per nm² at 3.39–3.43 Å", "magnetism": ["bulk SrMnO₃ is antiferromagnetic, with 2.7 µB on Mn, which came lowest from 4 collinear starts in VASP's r²SCAN before it was relaxed, by 11 meV for each magnetic atom; longer and non-collinear orders weren't tried, and the real crystal's may differ", "in our DFT code's spheres, which differ from VASP's, its magnetic atoms nearest the interface have 3.2 to 3.3 µB on Mn, against 2.2 µB on Mn at the bare face; inside the slab they have 2.4 µB on Mn", "SrMnO₃'s cells are counted as magnetic ones, and its slab's moments needn't cancel", "SrMnO₃'s edges leave out spin–orbit coupling", "with spins started as in the bulk, the joined cell has 0.1 µB, and its parts 0.0"], "moments_of_the_structures_atoms_bohr_magnetons": [0.09, -0.09, -0.0, 2.22, 0.0, 0.0, -2.22, -0.0, -0.02, -0.01, 0.02, 0.01, 0.0, 2.35, 0.0, 0.0, -2.35, 0.0, 0.01, -0.01, -0.01, 0.01, 0.0, 2.38, 0.0, -0.0, -2.38, 0.0, -0.01, 0.01, 0.01, -0.01, -0.0, 2.38, 0.0, -0.0, -2.38, 0.0, 0.0, 0.0, -0.0, 0.0, 0.0, 2.39, 0.0, 0.0, -2.39, 0.0, 0.0, 0.0, -0.0, -0.0, -0.0, 2.37, 0.0, -0.0, -2.37, 0.0, 0.0, 0.0, -0.0, -0.0, -0.0, 2.43, -0.0, 0.0, -2.44, 0.0, 0.01, 0.01, -0.01, -0.01, 0.0, 2.26, 0.0, -0.0, -2.25, 0.0, 0.02, 0.01, -0.01, -0.02, 0.0, 3.27, -0.02, 0.0, -3.23, -0.01, 0.02, 0.0, -0.0, -0.0, -0.0, 0.0, 0.0, -0.0, -0.0, 0.0, -0.0, -0.0, -0.0, 0.0, -0.0, 0.0, 0.0, 0.0, 0.0, -0.0, 0.0, -0.0, -0.0, 0.0, 0.0, 0.0, -0.0, 0.01, -0.0, 0.0, -0.02, 0.01, -0.0, -0.0, -0.0, 0.0, 0.0, 0.0, 0.0, 0.0, 0.02, -0.01, -0.04, 0.04, -0.08, 0.08], "structure": {"cell_A": [[5.358, 0.0, 0.0], [0.0, 7.577, 0.0], [0.0, 0.0, 56.0]], "symbols": "O O Sr Mn O Sr Mn O O O O O Sr Mn O Sr Mn O O O O O Sr Mn O Sr Mn O O O O O Sr Mn O Sr Mn O O O O O Sr Mn O Sr Mn O O O O O Sr Mn O Sr Mn O O O O O Sr Mn O Sr Mn O O O O O Sr Mn O Sr Mn O O O O O Sr Mn O Sr Mn O O O Ge Ge Ti Ti Ge Ge Ti Ti Ti Ti Ge Ge Ge Ge Ti Ti Ti Ti Ge Ge Ti Ti Ge Ge Ti Ti Ge Ge Ti Ti Ti Ti Ge Ge Ge Ge Ti Ti Ti Ti Ge Ge Ti Ti", "substrate_atoms": 90, "positions_from_the_learned_potential_A": [[4.06, 3.79, 7.25], [4.06, 7.58, 7.25], [2.81, 1.9, 8.22], [5.28, 3.79, 8.49], [0.25, 5.68, 8.42], [2.81, 5.68, 8.22], [5.28, 0.0, 8.49], [0.25, 1.89, 8.42], [1.52, 7.58, 9.54], [4.16, 7.58, 9.93], [1.52, 3.79, 9.54], [4.16, 3.79, 9.93], [0.05, 5.68, 11.12], [2.7, 0.0, 11.08], [2.69, 1.89, 11.08], [0.05, 1.89, 11.12], [2.7, 3.79, 11.08], [2.69, 5.68, 11.08], [3.98, 3.79, 12.5], [1.31, 3.79, 12.37], [3.98, 0.0, 12.5], [1.31, 0.0, 12.37], [2.68, 1.89, 13.78], [0.0, 3.79, 13.78], [0.0, 5.68, 13.78], [2.68, 5.68, 13.78], [0.0, 0.0, 13.78], [0.0, 1.89, 13.78], [1.34, 0.0, 15.12], [4.02, 0.0, 15.12], [1.34, 3.79, 15.12], [4.02, 3.79, 15.12], [0.0, 5.68, 16.46], [2.68, 0.0, 16.46], [2.68, 1.89, 16.46], [0.0, 1.89, 16.46], [2.68, 3.79, 16.46], [2.68, 5.68, 16.46], [4.02, 3.79, 17.8], [1.34, 3.79, 17.8], [4.02, 0.0, 17.8], [1.34, 0.0, 17.8], [2.68, 1.89, 19.14], [0.0, 3.79, 19.14], [0.0, 5.68, 19.14], [2.68, 5.68, 19.14], [0.0, 0.0, 19.14], [0.0, 1.89, 19.14], [1.34, 0.0, 20.48], [4.02, 0.0, 20.48], [1.34, 3.79, 20.48], [4.02, 3.79, 20.48], [0.0, 5.68, 21.82], [2.68, 0.0, 21.82], [2.68, 1.89, 21.82], [0.0, 1.89, 21.82], [2.68, 3.79, 21.82], [2.68, 5.68, 21.82], [4.02, 3.79, 23.16], [1.34, 3.79, 23.16], [4.02, 0.0, 23.16], [1.34, 0.0, 23.16], [2.68, 1.89, 24.5], [0.0, 3.79, 24.5], [0.0, 5.68, 24.5], [2.68, 5.68, 24.5], [0.0, 0.0, 24.5], [0.0, 1.89, 24.5], [1.37, 7.58, 25.86], [4.05, 0.02, 25.92], [1.36, 3.79, 25.77], [4.11, 3.76, 26.01], [0.05, 5.74, 27.21], [2.72, 7.54, 27.26], [2.8, 1.96, 27.3], [0.03, 1.81, 27.27], [2.57, 3.81, 27.09], [2.86, 5.63, 27.23], [3.88, 3.85, 30.35], [1.44, 3.87, 28.48], [4.05, 7.56, 28.63], [1.42, 7.52, 28.51], [2.43, 1.95, 29.78], [5.01, 3.02, 31.33], [1.19, 3.85, 31.51], [2.32, 5.67, 30.09], [5.0, 7.43, 30.25], [0.09, 1.66, 30.27], [3.45, 0.34, 31.33], [4.74, 2.35, 33.03], [5.06, 2.47, 48.75], [2.38, 2.46, 48.75], [3.72, 4.56, 48.11], [1.03, 0.38, 48.11], [3.72, 7.21, 48.11], [1.04, 5.31, 48.11], [1.04, 3.36, 46.46], [3.72, 1.56, 46.45], [5.06, 6.25, 45.97], [2.38, 6.25, 45.97], [1.04, 0.92, 45.55], [3.72, 4.0, 45.55], [3.72, 0.15, 44.21], [1.04, 4.77, 44.21], [5.06, 2.46, 43.86], [2.38, 2.47, 43.86], [3.72, 5.44, 43.03], [1.04, 7.07, 43.03], [1.04, 1.71, 41.8], [3.72, 3.22, 41.8], [1.04, 4.3, 41.73], [3.72, 0.63, 41.73], [2.38, 6.25, 40.64], [5.06, 6.25, 40.64], [1.04, 0.63, 39.55], [3.72, 4.3, 39.54], [1.04, 3.22, 39.48], [3.72, 1.71, 39.48], [3.71, 7.09, 38.24], [1.05, 5.42, 38.24], [2.38, 2.46, 37.43], [5.05, 2.46, 37.41], [3.74, 4.75, 37.07], [1.03, 0.18, 37.07], [1.07, 3.98, 35.77], [3.68, 0.94, 35.76], [2.39, 6.26, 35.4], [5.07, 6.27, 35.36], [1.0, 1.53, 34.7], [3.74, 3.35, 34.71], [3.75, 5.44, 33.27], [1.05, 7.06, 33.18], [3.66, 0.54, 33.16], [1.22, 4.5, 33.29]], "relaxed_positions_A": [[4.06, 3.79, 7.25], [4.06, 7.58, 7.25], [2.81, 1.9, 8.22], [5.28, 3.79, 8.49], [0.25, 5.68, 8.42], [2.81, 5.68, 8.22], [5.28, 0.0, 8.49], [0.25, 1.89, 8.42], [1.52, 7.58, 9.54], [4.16, 7.58, 9.93], [1.52, 3.79, 9.54], [4.16, 3.79, 9.93], [0.05, 5.68, 11.12], [2.7, 0.0, 11.08], [2.69, 1.89, 11.08], [0.05, 1.89, 11.12], [2.7, 3.79, 11.08], [2.69, 5.68, 11.08], [3.98, 3.79, 12.5], [1.31, 3.79, 12.37], [3.98, 0.0, 12.5], [1.31, 0.0, 12.37], [2.68, 1.89, 13.78], [0.0, 3.79, 13.78], [0.0, 5.68, 13.78], [2.68, 5.68, 13.78], [0.0, 0.0, 13.78], [0.0, 1.89, 13.78], [1.34, 0.0, 15.12], [4.02, 0.0, 15.12], [1.34, 3.79, 15.12], [4.02, 3.79, 15.12], [0.0, 5.68, 16.46], [2.68, 0.0, 16.46], [2.68, 1.89, 16.46], [0.0, 1.89, 16.46], [2.68, 3.79, 16.46], [2.68, 5.68, 16.46], [4.02, 3.79, 17.8], [1.34, 3.79, 17.8], [4.02, 0.0, 17.8], [1.34, 0.0, 17.8], [2.68, 1.89, 19.14], [0.0, 3.79, 19.14], [0.0, 5.68, 19.14], [2.68, 5.68, 19.14], [0.0, 0.0, 19.14], [0.0, 1.89, 19.14], [1.34, 0.0, 20.48], [4.02, 0.0, 20.48], [1.34, 3.79, 20.48], [4.02, 3.79, 20.48], [0.0, 5.68, 21.82], [2.68, 0.0, 21.82], [2.68, 1.89, 21.82], [0.0, 1.89, 21.82], [2.68, 3.79, 21.82], [2.68, 5.68, 21.82], [4.02, 3.79, 23.16], [1.34, 3.79, 23.16], [4.02, 0.0, 23.16], [1.34, 0.0, 23.16], [2.68, 1.89, 24.5], [0.0, 3.79, 24.5], [0.0, 5.68, 24.5], [2.68, 5.68, 24.5], [0.0, 0.0, 24.5], [0.0, 1.89, 24.5], [1.28, 7.62, 25.9], [3.97, 0.05, 25.82], [1.39, 3.76, 25.81], [4.08, 3.77, 25.9], [-0.0, 5.7, 27.08], [2.69, 7.57, 27.2], [2.68, 1.91, 27.31], [-0.0, 1.91, 27.16], [2.67, 3.84, 27.19], [2.67, 5.7, 27.08], [3.92, 3.96, 28.68], [1.31, 3.97, 28.43], [4.04, 7.44, 28.45], [1.41, 7.47, 28.69], [2.65, 1.94, 29.77], [5.4, 3.81, 29.87], [1.57, 3.82, 31.1], [2.68, 5.73, 29.81], [5.3, 7.66, 29.9], [0.01, 1.94, 29.9], [3.78, 0.15, 31.12], [5.36, 2.12, 33.18], [5.37, 2.15, 48.43], [2.7, 2.14, 48.43], [4.03, 4.23, 47.79], [1.34, 0.05, 47.79], [4.03, 6.88, 47.79], [1.35, 4.98, 47.79], [1.35, 3.04, 46.14], [4.03, 1.24, 46.13], [5.37, 5.93, 45.65], [2.69, 5.93, 45.65], [1.35, 0.6, 45.23], [4.03, 3.68, 45.23], [4.03, -0.17, 43.89], [1.35, 4.45, 43.89], [5.37, 2.14, 43.54], [2.69, 2.14, 43.54], [4.03, 5.12, 42.71], [1.35, 6.74, 42.71], [1.35, 1.38, 41.48], [4.03, 2.9, 41.48], [1.35, 3.98, 41.41], [4.03, 0.31, 41.41], [2.69, 5.93, 40.32], [5.37, 5.93, 40.32], [1.35, 0.31, 39.23], [4.03, 3.98, 39.22], [1.35, 2.9, 39.16], [4.03, 1.39, 39.16], [4.04, 6.78, 37.92], [1.34, 5.08, 37.92], [2.69, 2.14, 37.12], [5.37, 2.14, 37.06], [4.0, 4.46, 36.73], [1.38, -0.18, 36.73], [1.41, 3.71, 35.47], [3.97, 0.56, 35.48], [2.68, 5.93, 34.85], [5.36, 5.93, 34.99], [1.32, 1.2, 34.41], [4.05, 3.05, 34.42], [4.14, 5.1, 32.81], [1.23, 6.7, 32.76], [4.21, 0.42, 32.83], [1.16, 3.82, 32.82]], "largest_force_eV_per_A": 0.071}, "notes_on_the_results": {"warnings": ["SrMnO₃'s bare levels, and so the dipole, are those of its partly filled plane, and may be far from a real surface's. So may the line-up, where the crystals hardly bond.", "The Fermi level has reached r²SCAN's own conduction band, whose carriers hold it back, so the barriers are less sure. The edges are read just behind the relaxed atoms.", "The joined cell has rearranged, moving an atom of O in SrMnO₃ by 2.9 Å, and another search could end elsewhere.", "The crystals have begun to react or mix, and the values include that. These atoms have lost at least half of their shortest bonds to their own crystal, and are bonded to the other: 1 O of SrMnO₃ (from Mn to Ti).", "Alone, the slab of SrMnO₃ has rearranged, moving an atom of O by 2.5 Å. Its bare levels are that slab's, and the work is measured against it.", "The method joins the film to the table's slab again only where under 0.5 J/m² of work is left, so this joined cell is the search's own, and may not be the lowest. A lower one would have a higher work, and could have another line-up and dipole.", "The comparison with measurements had each search's own bare slabs and joined cell, so it doesn't test a work that is found this way."], "why_null": "Values of bare_ionisation_energy_eV, bare_electron_affinity_eV and interface_dipole_eV that aren't known to be sound are left out."}, "run_times": ["structure search with the learned potential PET-MAD and D3 (134 atoms): 383 s on 16 vCPUs (Intel Xeon).", "r²SCAN+rVV10 potentials and edges of a bulk crystal in our DFT code (10 atoms): 9 s on 16 vCPUs (AMD EPYC).", "HSE06 band edges of a bulk crystal in our DFT code (10 atoms): 10 s on 16 vCPUs (AMD EPYC).", "r²SCAN+rVV10 relaxation of a slab in our DFT code, 9 runs (44 to 134 atoms): 66 to 4,041 s each on 16 vCPUs (AMD EPYC, Intel Xeon).", "r²SCAN+rVV10 single point of a slab in our DFT code, 2 runs (134 atoms): 400 to 998 s each on 60 vCPUs (AMD EPYC).", "r²SCAN+rVV10 single point of a slab in our DFT code, 3 runs (44 to 90 atoms): 43 to 511 s each on 16 vCPUs (Intel Xeon).", "r²SCAN+rVV10 relaxation of a slab in our DFT code (134 atoms): 5,144 s on 16 vCPUs (Intel Xeon).", "r²SCAN+rVV10 single point of the table's slab in our DFT code (90 atoms): 347 s on 16 vCPUs (Intel Xeon).", "HSE06 band edges of SrMnO₃, at listed points and over the zone, in our DFT code (10 atoms): 13 s on 16 vCPUs (AMD EPYC)."]}